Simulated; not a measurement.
{"formula": "Ir2Al9", "space_group": "P2_1/c", "property": "Bader charges", "method": {"name": "r²SCAN, with Bader's analysis of the density", "program": "our DFT code", "known_error": "In our tests on over 100 crystals, our DFT code's and VASP's mean charges of an element differed by 0.01 e in the median, and by about 0.3 e at most, in perchlorates, where our DFT code's match a calculation with all the electrons."}, "notes": ["Sites are numbered by element in the order of the structure's list, and are given only where an element's atoms differ by 0.05 e or more.", "A Bader charge is not an oxidation state: in a salt it's usually smaller, and in an alloy it also counts how the atoms share the space.", "Our own script averages the atoms' charges, and gives any maximum of the density on a bond between two like atoms of a non-metal or metalloid to those atoms.", "Electrons between the atoms, as in an electride, count as an atom's unless the density has a maximum there.", "The values leave out spin–orbit coupling."], "values": {"mean_charges_e": {"Ir": -5.67, "Al": 1.26}, "charges_of_unlike_sites_e": {"Al1": 1.73, "Al2": 1.15, "Al3": 1.27, "Al4": 1.09, "Al5": 1.3}, "mean_basin_volumes_Å3": {"Ir": 41.0, "Al": 10.6}}, "structure": {"cell": {"a": 6.356, "b": 6.434, "c": 8.709, "beta": 95.09}, "sites": [["Ir", "4e", 0.2637, 0.1233, 0.8312], ["Al", "2a", 0, 0, 0], ["Al", "4e", 0.0984, 0.714, 0.2258], ["Al", "4e", 0.2142, 0.1045, 0.5393], ["Al", "4e", 0.3879, 0.6933, 0.4983], ["Al", "4e", 0.4023, 0.0198, 0.2719]], "relaxed_in": "r²SCAN", "starting_structure": "a guess, made by putting other elements into another crystal's structure, and relaxing or resizing it with learned potentials"}, "ground_state": {"method": "r²SCAN", "program": "our DFT code", "energy_above_hull_meV_per_atom": 0, "magnetic_order": "none"}, "notes_on_the_results": {"notes": ["The remaining notes are on the crystal's structure and ground state.", "The crystal's relaxation began in space group Pc with 22 atoms in the primitive cell, and ended within 0.03 Å of the higher symmetry of space group P2_1/c."]}, "run_times": {"this_property": ["Our DFT code, r²SCAN single point with Bader charges (22 atoms, 280 k-points): 29 s on 16 vCPUs (AMD EPYC)."]}}